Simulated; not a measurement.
{"reaction": "MoOF4 + BH3 → MoH(O)F3 + BH2F", "what": "Exchange of ligands in the gas: F on Mo changes places with H on the B of BH3.", "about": "One reaction of two uncharged molecules in the gas. The first is a precursor for atomic layer or chemical vapour deposition, a fragment of one or the product of its earlier exchanges, and the other a co-reactant, etchant, by-product or radical that it may meet. Such reactions run where doses overlap, and are only analogues of those on a surface. The reaction was listed by rule, so the same pair may react faster in another way, and its molecules may never have been made. Each is taken as a monomer, though some, such as BH3 and many of Al's, dimerise. Formulas show which atoms are joined, and no multiple bonds.", "method": {"program": "PySCF 2.15.1, in Gaussian basis sets with density fitting. Elements beyond Kr have scalar-relativistic core potentials, and lighter ones no relativity.", "search": "The learned potential OrbMol-v2 searched each molecule's shapes, conformers and spins. It sought the path from random guesses with the bonds half made, and by drawing the free molecules together, and followed each saddle down on both sides. Isomers of one complex are taken to interconvert freely.", "structures": "The lowest few forms of each molecule and the lowest path's saddles were relaxed in ωB97X-D3(BJ), in def2-TZVP with def2-SVP on C and H. So were that path's intermediates, and the reactants' complex and the deepest one where the potential binds them by over 34 kJ/mol, in one whole spin. That functional also gave the harmonic vibrations (by finite differences), the dipoles, the Mayer bond orders and the Hirshfeld charges, whose free atoms are spherical, spin-restricted Hartree–Fock ones.", "energies": "Single points on those structures in def2-TZVPD, with no counterpoise correction. ωB97M-V is the main method, and each molecule has the spin that is lowest in it. Open shells are unrestricted, and so is a singlet saddle, pair's complex or molecule with a partly filled d shell, where ωB97X-D3(BJ) finds that lower. Those states were tested for stability only in that functional, from which the others start. The d⁰ molecules of Cr, Ru and Os were tested too, unless a doubt says otherwise, but are taken as open shells only where all four functionals prefer that by 8 kJ/mol or more, since exact exchange favours it. Other singlet molecules are restricted and untested. r²SCAN has no exact exchange, and usually puts barriers too low. Spin–orbit coupling is left out, but for the levels of free O, OH and halogen atoms, which are from separate first-order PBE0 runs in our DFT code.", "CCSD(T)": "On restricted Hartree–Fock orbitals with a frozen core, in def2-TZVPP, plus MP2's change on going to def2-QZVPP. It isn't extrapolated to a complete basis. Transition metals' outer s and p shells, and the d shells of Ga to Br and In to I, are correlated in these valence bases with no counterpoise correction, which overbinds their saddles and complexes (by up to 26 kJ/mol, or 39%, in a few tests in MP2).", "thermal_terms": "Ideal gases at 1 bar, of rigid rotors with unscaled harmonic vibrations, each in one conformer. The entropy of modes under about 100 cm⁻¹ is damped by Grimme's formula. All the methods share these terms."}, "known_errors": ["Against measurements on small molecules, ωB97M-V missed three of our five marks. Its reaction enthalpies are off by 7 kJ/mol on average (8%) in 27 cases with no transition metal, which passed, and by 20 (24%) in 14 with one, which missed. Its 16 rates of abstraction are off threefold on average, which passed. Its 12 other rates are off twentyfold, and their changes between like cases by 106%, which missed. The worst are its only two of transition metals: Ti(NMe2)4 with NH3 is ten million times too slow, for no known reason, and Fe(CO)4 with H2, which changes spin, 20,000 times too fast. Its 20 activation energies are off by 7 kJ/mol (42%), which missed. In that order CCSD(T), which lacks that Ti case, is off by 6%, 16%, elevenfold, eightfold and 21%. Four more cases have no calculated rate. Nearly all the rates are of silanes and germanes, and none is of Mo, W, Ru, Rh or Ir, nor of an exchange between centres, a silylation, an addition to an oxo or a transfer of O.", "In 47 random cases with a rate, most of them small, a separate search from other random starts gave one over ten times higher in 1 (2%), by 300,000 times, and over ten times lower in 2.", "DFT refines only the potential's lowest saddle for a stage, unless that fails. "], "molecules": {"MoOF4": {"spin": "singlet", "reacting_bonds": ["Mo–F 1.84 Å, order 0.90"], "charges_e": ["Mo +1.13"], "dipole_D": 0.24, "symmetry_number": 4}, "BH3": {"spin": "singlet", "reacting_bonds": ["B–H 1.20 Å, order 0.98"], "charges_e": ["B +0.18"], "dipole_D": 0.0, "symmetry_number": 6}, "MoH(O)F3": {"spin": "singlet", "reacting_bonds": ["Mo–H 1.68 Å, order 0.92"], "charges_e": ["Mo +1.02"], "dipole_D": 0.42, "symmetry_number": 1}, "BH2F": {"spin": "singlet", "reacting_bonds": ["B–F 1.32 Å, order 1.21"], "charges_e": ["B +0.26"], "dipole_D": 0.79, "symmetry_number": 2}}, "reaction_enthalpy_at_298_K_kJ_mol": {"ωB97M-V": -41.8, "PW6B95-D3(BJ)": -42.1, "PBE0-D3(BJ)": -38.7, "r²SCAN-D4": -21.3, "CCSD(T)": -39.7, "range": "20.8 kJ/mol, 57% of their mean size", "signs": "agree"}, "of_which_zero_point_kJ_mol": 4.3, "reaction_entropy_at_298_K_J_mol_K": 29.4, "ωB97M-V_reaction_free_energy_at_1_bar_kJ_mol": {"100 °C": -52.9, "200 °C": -55.8, "300 °C": -58.6, "400 °C": -61.3}, "paths": [{"whole_spin": "singlet", "tries": 192, "path": "The lowest found, which DFT didn't confirm whole, so it has no rate. A lower one may exist.", "stages": [{"no_barrier": "On the potential the free reactants can fall together into an intermediate with both the old and the new bonds with no barrier. ωB97X-D3(BJ) single points at 17 places on that approach, from +1 to -46 kJ/mol over those molecules in their lowest spins, show none over 4 kJ/mol, though one between two of them wouldn't show, and that functional and basis tend to bind more than ωB97M-V does."}, {"no_saddle_in_DFT": "The potential has one between an intermediate with both the old and the new bonds and the products' complex. DFT converged one from it, but its descents didn't reach those minima.", "electronic_energy_of_the_potentials_saddle_over_the_free_reactants_kJ_mol": {"ωB97M-V": -57.3, "PW6B95-D3(BJ)": -58.6, "PBE0-D3(BJ)": -53.4, "r²SCAN-D4": -45.6, "range": "13.0 kJ/mol, 24% of their mean size", "signs": "agree"}}], "lowest_complexes_found": [{"what": "a partly reacted form", "enthalpy_over_the_free_reactants_at_298_K_kJ_mol": {"ωB97M-V": -51.4, "PW6B95-D3(BJ)": -60.0, "PBE0-D3(BJ)": -57.9, "r²SCAN-D4": -55.4, "range": "8.6 kJ/mol, 15% of their mean size", "signs": "agree"}, "entropy_at_298_K_J_mol_K": -139.4, "parting": ["Mo–F 2.27 Å, order 0.22", "B–H 1.45 Å, order 0.36"], "forming": ["Mo–H 1.81 Å, order 0.57", "B–F 1.44 Å, order 0.79"], "other_bonds_between_the_two": ["Mo–B 2.63 Å, order 0.22"], "charge_on_the_first_reactants_atoms_e": 0.1}]}], "run_times": ["search over shapes, conformers and spins, with the learned potential OrbMol-v2, 4 runs (4 to 6 atoms): 12 to 22 s each on 4 vCPUs (AMD EPYC).", "ωB97X-D3(BJ) relaxations and vibrations, and single points in four functionals, in PySCF, 2 runs (6 atoms): 120 to 175 s each on 8 vCPUs (AMD EPYC).", "ωB97X-D3(BJ) relaxations and vibrations, and single points in four functionals, in PySCF, 2 runs (4 atoms): 14 to 30 s each on 4 vCPUs (AMD EPYC).", "search for a reaction's path, with the learned potential OrbMol-v2, 2 runs (10 atoms): 175 to 411 s each on 16 vCPUs (AMD EPYC).", "ωB97X-D3(BJ) single points along a path, in PySCF (10 atoms): 339 s on 8 vCPUs (AMD EPYC).", "ωB97X-D3(BJ) saddle search and vibrations, and single points in four functionals, in PySCF (10 atoms): 1,769 s on 8 vCPUs (AMD EPYC).", "ωB97X-D3(BJ) relaxation of a complex, its vibrations, and single points in four functionals, in PySCF (10 atoms): 630 s on 8 vCPUs (AMD EPYC).", "CCSD(T) in a triple-zeta basis, and MP2 in that and a quadruple-zeta one, in PySCF, 2 runs (6 atoms): 300 to 485 s each on 8 vCPUs (AMD EPYC, Intel Xeon).", "CCSD(T) in a triple-zeta basis, and MP2 in that and a quadruple-zeta one, in PySCF, 2 runs (4 atoms): 5 to 11 s each on 4 vCPUs (AMD EPYC)."]}